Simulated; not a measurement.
{"series": "Adsorption of light diatomic gases on bare monoclinic ZrO₂(-111)", "what_changes": "the molecule", "about": "These values are gathered from the members' own records, and the series may have further members that aren't given here. A pair of members is compared in the methods that have both. The methods disagree on it if two put it in opposite orders, each by more than any stated margin, and it's otherwise too close to tell if one is within that margin. Signs are counted likewise. A percentage is null where the mean size is within the margin. Agreement between methods doesn't show that they're right.", "quantities": [{"quantity": "adsorption energy, in eV", "methods_and_checks": ["Plane-wave PAW DFT, with one adsorbate in a periodic slab's cell. A learned potential proposed the poses, r²SCAN+rVV10 relaxed the best, and the other functionals took its lowest structure, which they relaxed again on metals and left as it was elsewhere, so another form may be lower in them. Each value is for the lowest structure found in which the adsorbate stays whole, counted from the clean slab and the free adsorbate, and is negative for binding. A member that reacted in every start, or in effect in its lowest structure, is missing. Reactions weren't searched for and no barrier was calculated, so a member with no remark on a lower product may be only metastable too. Members can also differ in their cell, as each one's coverage shows, and unlike surfaces in their slab's thickness and in how fully they're ended."], "members": [{"member": "H2", "note": "0.8 per nm²; H partly bonded to the surface's Zr at 2.53 Å", "r²SCAN+rVV10": -0.19, "rev-vdW-DF2": -0.15, "RPBE-D3": -0.12, "HSE06-D3": -0.2, "ωB97M-V": -0.2}, {"member": "N2", "note": "0.8 per nm²; N bonded to the surface's Zr at 2.58 Å", "r²SCAN+rVV10": -0.37, "rev-vdW-DF2": -0.3, "RPBE-D3": -0.22, "HSE06-D3": -0.35, "ωB97M-V": -0.36}, {"member": "CO", "note": "0.8 per nm²; C bonded to the surface's Zr at 2.56 Å", "r²SCAN+rVV10": -0.56, "rev-vdW-DF2": -0.5, "RPBE-D3": -0.39, "HSE06-D3": -0.54, "ωB97M-V": -0.51}, {"member": "NO", "note": "0.8 per nm²; N bonded to the surface's Zr at 2.50 Å; its class is unchecked against measurements", "r²SCAN+rVV10": -0.54, "rev-vdW-DF2": -0.49, "RPBE-D3": -0.35, "HSE06-D3": -0.43, "ωB97M-V": -0.43}, {"member": "O2", "note": "0.8 per nm²; O bonded to the surface's Zr at 2.63 Å; its class is unchecked against measurements", "r²SCAN+rVV10": -0.28, "rev-vdW-DF2": -0.2, "RPBE-D3": -0.09, "HSE06-D3": -0.19, "ωB97M-V": -0.25}], "agreement": {"margin": 0.05, "all methods": {"on_each_member's_sign": {"agree": 5, "disagree": 0}, "on_each_pair's_order": {"agree": 8, "disagree": 0, "too_close_to_tell": 2}}, "rev-vdW-DF2 against r²SCAN+rVV10": {"on_each_member's_sign": {"agree": 5, "disagree": 0}, "on_each_pair's_order": {"agree": 8, "disagree": 0, "too_close_to_tell": 2}, "mean_difference": 0.06, "mean_absolute_difference_as_percent_of_the_mean_size": 15.5, "mean_absolute_difference_in_changes_between_members_as_percent_of_their_mean_size": 10.0}, "RPBE-D3 against r²SCAN+rVV10": {"on_each_member's_sign": {"agree": 5, "disagree": 0}, "on_each_pair's_order": {"agree": 8, "disagree": 0, "too_close_to_tell": 2}, "mean_difference": 0.154, "mean_absolute_difference_as_percent_of_the_mean_size": 39.7, "mean_absolute_difference_in_changes_between_members_as_percent_of_their_mean_size": 28.0}, "HSE06-D3 against r²SCAN+rVV10": {"on_each_member's_sign": {"agree": 5, "disagree": 0}, "on_each_pair's_order": {"agree": 8, "disagree": 0, "too_close_to_tell": 2}, "mean_difference": 0.046, "mean_absolute_difference_as_percent_of_the_mean_size": 12.9, "mean_absolute_difference_in_changes_between_members_as_percent_of_their_mean_size": 31.0}, "ωB97M-V against r²SCAN+rVV10": {"on_each_member's_sign": {"agree": 5, "disagree": 0}, "on_each_pair's_order": {"agree": 8, "disagree": 0, "too_close_to_tell": 2}, "mean_difference": 0.038, "mean_absolute_difference_as_percent_of_the_mean_size": 10.8, "mean_absolute_difference_in_changes_between_members_as_percent_of_their_mean_size": 28.0}}}]}